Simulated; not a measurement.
{"formula": "K3BiF8", "space_group": "C2/c", "property": "orbital make-up of the electronic states", "method": {"name": "r²SCAN, with Löwdin's projections of the states", "program": "our DFT code", "known_error": "In our tests on 61 crystals, our DFT code and VASP agreed within 0.05 eV on a centre and 1 point on a share nine times in ten, but another choice of orbitals often changes a share by 10 to 60% of itself, and typically moves a centre by 0.1 eV, or by 0.3 for an early metal's d and 0.7 for a metal's p."}, "notes": ["Our DFT code projects the states on free atoms' orbitals, made orthogonal by Löwdin's method, and our own script averages over energy, so counts and shares are approximate.", "A shell's centre is the mean energy of the middle 80% of its filled states, over all its element's atoms, and its marks are the means around their 10% and 90% points. Its count includes its share of the bonds, so a formally empty shell has one too.", "What a shell has below the lowest energy that is counted, as in the 2s bands of N, O and F, is left out, so its count can be short.", "Energies are from the valence-band top, and states are counted down to −12 eV, or −17 for K 3p and Bi 6s. A shell may have gaps between its marks, so its centre is a mean and needn't be a level. Weight in a distant band can pull a mark far out, and the centre too.", "The shares of the highest filled and the lowest empty state are means over any states that are degenerate with them. Those within 0.3 eV can differ, since a flatter band nearby can outweigh that state.", "The rest of the states lies in shells that aren't named, such as most elements' outer s, or in no orbital, as between the atoms. Most metals' empty p shells aren't projected on, so their neighbours' counts and shares take in part of that weight.", "These states are calculated without spin–orbit coupling, which would split Bi 6p.", "The remaining notes are on the crystal's structure and ground state.", "The gap of a halide in r²SCAN is typically 25 to 35% too narrow, by our tests."], "values": {"filled_shells": {"K 3p": {"electrons_per_atom": 6.0, "centre_eV": -9.34, "lower_mark_eV": -9.7, "upper_mark_eV": -9.2}, "Bi 6s": {"electrons_per_atom": 1.0, "centre_eV": -7.9, "lower_mark_eV": -8.2, "upper_mark_eV": -7.9}, "Bi 6p": {"electrons_per_atom": 0.8, "centre_eV": -3.5, "lower_mark_eV": -3.6, "upper_mark_eV": -3.4}, "F 2p": {"electrons_per_atom": 5.6, "centre_eV": -1.32, "lower_mark_eV": -3.1, "upper_mark_eV": -0.3}}, "shares_within_0.3_eV_of_the_valence_band_top_percent": {"F 2p": 99, "the rest": 1}, "shares_within_0.3_eV_of_the_conduction_band_bottom_percent": {"F 2p": 54, "Bi 6s": 35, "the rest": 11}, "shares_of_the_highest_filled_state_percent": {"F 2p": 100}, "shares_of_the_lowest_empty_state_percent": {"F 2p": 50, "Bi 6s": 31, "the rest": 18}}, "structure": {"cell": {"a": 12.413, "b": 6.149, "c": 12.223, "beta": 121.08}, "sites": [["K", "4a", 0, 0, 0], ["K", "8f", 0.2197, 0.4896, 0.1046], ["Bi", "4e", 0, 0.4335, 0.25], ["F", "8f", 0.0094, 0.3738, 0.6127], ["F", "8f", 0.11, 0.2348, 0.4108], ["F", "8f", 0.122, 0.2497, 0.2111], ["F", "8f", 0.172, 0.3974, 0.8514]], "relaxed_in": "r²SCAN", "starting_structure": "a guess, made by putting other elements into another crystal's structure, and relaxing or resizing it with learned potentials"}, "ground_state": {"method": "r²SCAN", "program": "our DFT code", "energy_above_hull_meV_per_atom": 0, "magnetic_order": "none"}, "notes_on_the_results": {"notes": ["The highest energy at which K 3p holds most of the states is −9.11 eV, and the next band begins 1.05 eV above that."]}, "run_times": {"this_property": ["Our DFT code, r²SCAN single point with density of states (24 atoms, 5×5×5 k-mesh, 11×11×11 k-mesh for the density of states): 2.5 min on 16 vCPUs (Intel Xeon)."]}}